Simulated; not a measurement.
{"material": "Ia-3d Y₃Al₅O₁₂(110) on Fm-3m LuN(100)", "family": "junctions of semiconductors and insulators", "design": {"substrate": "LuN", "film": "Y3Al5O12", "fit": 1}, "method": "One abrupt interface between two stoichiometric slabs in vacuum, at 0 K, with the film strained to the substrate. Indices are on the axes of each space group's standard setting. Each crystal was relaxed beforehand in r²SCAN+rVV10 in VASP. The learned potential PET-MAD ranked its faces and endings, and with D3 chose the arrangement, and but for magnetic metals and some other magnets set the film's thinning and inner displacements and each slab's far face, which DFT holds as they are. r²SCAN+rVV10 in our DFT code (PAW, 480 eV, dipole correction) relaxed up to 6 Å on each side of the interface, and the same atoms of each slab alone, for up to three pairs of endings. The values are those of the pair with the highest work of separation less the cost of its two cuts, which is the potential's less what the bare slabs gain in DFT. That pair's bare film is then compared, by its shape, with a table, made once beforehand, of the substrates that this library's calculations relaxed for the same cut of its face. Here the most like of them lies clearly above the lowest in a cell that tiles this one, of those with no more paired anions. So the film is also started from that lowest slab, strained to fit, and relaxed and run in the same way as the search's. It ends 0.24 J/m² lower, so the work of separation, the film's bare levels and the dipole are that film's. The field that carries the film's band edges to the interface in the joined cell is still fitted with the search's own film. Band edges are those of the unstrained bulk crystals in HSE06, plus any spin–orbit shift, lined up by the atoms' potentials in each slab's middle, and followed to the interface along any field there. The spin–orbit shifts of LuN and Y₃Al₅O₁₂ are from r²SCAN in VASP.", "check_against_measurements": {"summary": "The valence offsets were compared with published measurements on 103 pairs, whatever face was measured, and the conduction offsets on 40, many of them derived from measured gaps. They were 0.91 and 0.93 eV off (root mean square). Half of the valence offsets were within 0.38 eV, but 19 missed by over 1 eV, and the worst by 3.9 eV. Sorted afterwards, those with a face that is said to be made neutral by a partly filled plane, or with a warning of a field, did no better than predicting no change, and those with a gap of over 6 eV were about 1.2 eV off. The work and the dipole are unchecked. About a fifth of the library was added after this comparison: most of its magnets, ordered alloys and semimetals, every crystal of over 24 atoms, and those with Pr, Nd or a noble gas.", "properties": {"valence offset": {"bar": "missed, with a mean error in a change of 0.92 eV, against a bar of 0.35 and 1.76 for predicting no change", "least_change_taken_as_resolved": "0.95 eV"}, "conduction offset": {"bar": "missed, with a mean error in a change of 0.70 eV, against a bar of 0.35 and 1.42 for predicting no change", "least_change_taken_as_resolved": "0.95 eV"}}}, "known_limit": "Where our DFT code holds a lanthanide's 4f shell in the core, it uses pslibrary's PAW files with an added f projector. That projector was set by agreement with VASP, so a repeat in VASP isn't wholly independent. Our DFT code often warns that a k-mesh, which is shifted off Γ, lacks the crystal's symmetry. For 107 bulk crystals with that warning, the HSE06 gaps were within 0.1 eV of VASP's. Its effect on the slabs is untested.", "warnings": ["The 4f electrons of Lu are held in the core, as for a trivalent atom, by pslibrary's PAW files with an added f projector that was set by agreement with VASP.", "Only those faces of Y₃Al₅O₁₂ that have small cells were tried, so it may have one of lower energy.", "Nothing tests how far the two crystals would react in time, or whether this interface could be grown. Other faces, endings or oxygen contents can give very different values."], "caution": "Some of these results are doubtful; see the notes after them.", "substrate": {"formula": "LuN", "space_group": "Fm-3m", "lattice_lengths_A": [4.716, 4.716, 4.716], "face": "(100)", "cells_in_the_ending": 1, "outer_planes_before_relaxing": "LuN, LuN at 2.4 Å", "on_the_relaxed_bare_face": "each element's outermost atom lies at a depth of 0.0 Å for Lu and 0.0 Å for N", "hse06_gap_eV": 1.06, "r2scan_rvv10_gap_without_spin_orbit_coupling_eV": 0.58, "spin_orbit_coupling_included": true, "bare_ionisation_energy_eV": 3.94, "bare_electron_affinity_eV": 2.88}, "film": {"formula": "Y3Al5O12", "space_group": "Ia-3d", "lattice_lengths_A": [11.98, 11.98, 11.98], "face": "(110)", "cells_in_the_ending": 1, "outer_planes_before_relaxing": "O, YAl at 0.4 Å, O₃ at 1.0 Å, Y₂Al₂O₄ at 1.6 Å (the cut goes through a plane of O₄, and leaves it partly filled, with O)", "on_the_relaxed_bare_face": "each element's outermost atom lies at a depth of 0.0 Å for O, 0.6 Å for Y and 0.7 Å for Al", "note": "The lattice lengths are the unstrained crystal's, and the bare levels the strained film's.", "hse06_gap_eV": 6.25, "r2scan_rvv10_gap_without_spin_orbit_coupling_eV": 5.06, "spin_orbit_coupling_included": true, "bare_ionisation_energy_eV": 7.42, "bare_electron_affinity_eV": 1.17}, "fit": "1 cell of Y₃Al₅O₁₂(110) on 9 of LuN(100), with [1-11] along [011], in 100.1 Å² and 380 atoms; the film is strained by +2.3% and −3.6% in the plane and +0.6% along its normal", "values": {"valence_offset_eV": -3.02, "conduction_offset_eV": 2.16, "work_of_separation_J_per_m2": 1.72, "shortest_distance_across_A": 1.86, "interface_dipole_eV": 0.46, "alignment": "straddling (type I), with the lower conduction edge in LuN and the higher valence edge in LuN"}, "standard_errors": {}, "definitions": {"valence_offset_eV": "The film's valence edge less the substrate's.", "conduction_offset_eV": "The film's conduction edge less the substrate's.", "work_of_separation_J_per_m2": "The energy to part the interface into two relaxed slabs, with the film still strained.", "shortest_distance_across_A": "The shortest distance between an atom of the substrate and one of the film.", "interface_dipole_eV": "How far joining raises the film's levels against the substrate's, from where a common vacuum level puts them."}, "search": ["the learned potential PET-MAD, with D3's dispersion, relaxed 32 placings, and has a work of separation of 2.04 J/m² for this one, against its own bare slabs", "LuN ends, before relaxing and in one cell of its face, in LuN, LuN at 2.4 Å", "Y₃Al₅O₁₂ ends, before relaxing and in one cell of its face, in O, YAl at 0.4 Å, O₃ at 1.0 Å, Y₂Al₂O₄ at 1.6 Å (the cut goes through a plane of O₄, and leaves it partly filled, with O)"], "other_endings": [], "bonding": "shortest distance across 1.86 Å (Al–N, the film's atom first); contacts within 1.17 times their covalent radii and 0.7 Å of both atoms' shortest: Al–N 3.0 per nm² at 1.86–1.91 Å, O–Lu 12.0 per nm² at 2.14–2.92 Å, Y–N 4.0 per nm² at 2.49–2.66 Å, Y–Lu 2.0 per nm² at 2.86–3.02 Å", "structure": {"cell_A": [[-10.004, 0.0, 0.0], [-3.335, -10.004, 0.0], [0.0, 0.0, 57.6]], "symbols": "Lu N Lu N Lu N Lu N Lu N Lu N Lu N Lu N Lu N Lu N Lu N Lu N Lu N Lu N Lu N Lu N Lu N Lu N Lu N Lu N Lu N Lu N Lu N Lu N Lu N Lu N Lu N Lu N Lu N Lu N Lu N Lu N Lu N Lu N Lu N Lu N Lu N Lu N Lu N Lu N Lu N Lu N Lu N Lu N Lu N Lu N Lu N Lu N Lu N Lu N Lu N Lu N Lu N Lu N Lu N Lu N Lu N Lu N Lu N Lu N Lu N Lu N Lu N Lu N Lu N Lu N Lu N Lu N Lu N Lu N Lu N Lu N Lu N Lu N Lu N Lu N Lu N Lu N Lu N Lu N Lu N Lu N Lu N Lu N Lu N Lu N Lu N Lu N Lu N Lu N O Y Al O O O Y Y Al Al O O O O O O O O Al Al Al Al O O O O O O O O Y Y Al Al O O O O Y Y Al Al O O O O Y Y Al Al O O O O O O O O Al Al Al Al O O O O O O O O Y Y Al Al O O O O Y Y Al Al O O O O Y Y Al Al O O O O O O O O Al Al Al Al O O O O O O O O Y Y Al Al O O O O Y Y Al Al O O O O Y Y Al Al O O O O O O O O Al Al Al Al O O O O O O O O Y Y Al Al O O O O Y Y Al Al O O O O Y Y Al Al O O O O O O O O Al Al Al Al O O O O O O O O Y Y Al Al O O O Y Al O", "substrate_atoms": 180, "positions_from_the_learned_potential_A": [[-8.34, -5.0, 6.81], [-6.67, -3.33, 6.81], [-10.0, -6.67, 9.11], [-8.34, -5.0, 9.09], [-8.34, -5.0, 11.45], [-6.67, -6.67, 11.45], [-10.0, -6.67, 13.81], [-8.34, -5.0, 13.81], [-8.34, -5.0, 16.16], [-10.0, -6.67, 16.16], [-10.0, -6.67, 18.52], [-8.34, -5.0, 18.52], [-8.34, -5.0, 20.88], [-10.0, -6.67, 20.88], [-10.0, -6.67, 23.24], [-8.34, -5.0, 23.24], [-8.31, -5.09, 25.54], [-9.98, -6.68, 25.67], [-9.92, -6.58, 28.05], [-8.34, -4.9, 28.05], [-8.34, -1.67, 6.81], [-10.0, -10.0, 6.81], [-10.0, -3.34, 9.11], [-8.34, -1.66, 9.09], [-8.34, -1.67, 11.45], [-6.67, -3.33, 11.45], [-10.0, -3.33, 13.81], [-8.34, -1.67, 13.81], [-8.34, -1.67, 16.16], [-10.0, -3.33, 16.16], [-10.0, -3.33, 18.52], [-8.34, -1.67, 18.52], [-8.34, -1.67, 20.88], [-10.0, -3.33, 20.88], [-10.0, -3.33, 23.24], [-8.34, -1.67, 23.24], [-8.33, -1.62, 25.54], [-10.04, -3.34, 25.47], [-10.07, -3.37, 27.61], [-8.32, -1.91, 27.7], [-5.0, -5.0, 6.81], [-3.33, -3.33, 6.81], [-6.67, -6.67, 9.11], [-5.0, -5.0, 9.09], [-5.0, -5.0, 11.45], [-3.33, -6.67, 11.45], [-6.67, -6.67, 13.81], [-5.0, -5.0, 13.81], [-5.0, -5.0, 16.16], [-6.67, -6.67, 16.16], [-6.67, -6.67, 18.52], [-5.0, -5.0, 18.52], [-5.0, -5.0, 20.88], [-6.67, -6.67, 20.88], [-6.67, -6.67, 23.24], [-5.0, -5.0, 23.24], [-5.0, -5.08, 25.53], [-6.71, -6.69, 25.52], [-6.49, -6.59, 28.53], [-5.05, -5.03, 27.73], [-5.0, -1.67, 6.81], [-6.67, -10.0, 6.81], [-6.67, -3.34, 9.11], [-5.0, -1.66, 9.09], [-5.0, -1.67, 11.45], [-3.33, -3.33, 11.45], [-6.67, -3.33, 13.81], [-5.0, -1.67, 13.81], [-5.0, -1.67, 16.16], [-6.67, -3.33, 16.16], [-6.67, -3.33, 18.52], [-5.0, -1.67, 18.52], [-5.0, -1.67, 20.88], [-6.67, -3.33, 20.88], [-6.67, -3.33, 23.24], [-5.0, -1.67, 23.24], [-5.0, -1.63, 25.62], [-6.66, -3.37, 25.49], [-6.65, -3.45, 27.61], [-5.13, -1.82, 27.98], [-8.34, -8.34, 6.81], [-6.67, -6.67, 6.81], [-6.67, -0.0, 9.11], [-8.34, -8.33, 9.09], [-8.34, -8.34, 11.45], [-3.33, -0.0, 11.45], [-6.67, -0.0, 13.81], [-8.34, -8.34, 13.81], [-8.34, -8.34, 16.16], [-6.67, -0.0, 16.16], [-6.67, -0.0, 18.52], [-8.34, -8.34, 18.52], [-8.34, -8.34, 20.88], [-6.67, -0.0, 20.88], [-6.67, -0.0, 23.24], [-8.34, -8.34, 23.24], [-8.32, -8.34, 25.64], [-10.0, -9.98, 25.64], [-6.78, -0.22, 28.29], [-8.34, -8.32, 28.44], [-11.67, -5.0, 6.81], [-10.0, -3.33, 6.81], [-3.33, -6.67, 9.11], [-1.67, -5.0, 9.09], [-1.67, -5.0, 11.45], [-10.0, -6.67, 11.45], [-3.33, -6.67, 13.81], [-1.67, -5.0, 13.81], [-1.67, -5.0, 16.16], [-3.33, -6.67, 16.16], [-3.33, -6.67, 18.52], [-1.67, -5.0, 18.52], [-1.67, -5.0, 20.88], [-3.33, -6.67, 20.88], [-3.33, -6.67, 23.24], [-1.67, -5.0, 23.24], [-1.71, -5.03, 25.58], [-3.31, -6.68, 25.6], [-3.42, -6.6, 28.08], [-1.7, -4.98, 27.88], [-1.67, -1.67, 6.81], [-13.34, -10.0, 6.81], [-3.33, -3.34, 9.11], [-1.67, -1.66, 9.09], [-1.67, -1.67, 11.45], [-10.0, -3.33, 11.45], [-3.33, -3.33, 13.81], [-1.67, -1.67, 13.81], [-1.67, -1.67, 16.16], [-3.33, -3.33, 16.16], [-3.33, -3.33, 18.52], [-1.67, -1.67, 18.52], [-1.67, -1.67, 20.88], [-3.33, -3.33, 20.88], [-3.33, -3.33, 23.24], [-1.67, -1.67, 23.24], [-1.69, -1.61, 25.57], [-3.34, -3.32, 25.59], [-3.44, -3.42, 27.91], [-1.56, -1.49, 27.79], [-5.0, -8.34, 6.81], [-3.33, -6.67, 6.81], [-3.33, -0.0, 9.11], [-5.0, -8.33, 9.09], [-5.0, -8.34, 11.45], [-0.0, -0.0, 11.45], [-3.33, -0.0, 13.81], [-5.0, -8.34, 13.81], [-5.0, -8.34, 16.16], [-3.33, -0.0, 16.16], [-3.33, -0.0, 18.52], [-5.0, -8.34, 18.52], [-5.0, -8.34, 20.88], [-3.33, -0.0, 20.88], [-3.33, -0.0, 23.24], [-5.0, -8.34, 23.24], [-5.02, -8.3, 25.66], [-6.71, -9.98, 25.68], [-6.61, -9.93, 28.11], [-4.98, -8.31, 27.91], [-11.67, -8.34, 6.81], [-10.0, -6.67, 6.81], [-10.0, -0.0, 9.11], [-11.67, -8.33, 9.09], [-11.67, -8.34, 11.45], [-10.0, -10.0, 11.45], [0.0, 0.0, 13.81], [-11.67, -8.34, 13.81], [-11.67, -8.34, 16.16], [0.0, 0.0, 16.16], [0.0, 0.0, 18.52], [-11.67, -8.34, 18.52], [-11.67, -8.34, 20.88], [0.0, 0.0, 20.88], [0.0, 0.0, 23.24], [-11.67, -8.34, 23.24], [-11.64, -8.33, 25.61], [-13.29, -9.95, 25.64], [-13.25, -9.89, 28.01], [-11.62, -8.24, 28.3], [-11.97, -7.18, 50.79], [-3.29, -3.07, 50.44], [-11.46, -5.77, 50.02], [-10.39, -4.47, 50.58], [-4.73, -6.72, 50.03], [-5.47, -9.44, 50.11], [-3.39, -8.54, 49.95], [-6.61, -7.57, 49.6], [-6.86, -3.96, 49.37], [-9.93, -2.94, 49.67], [-8.77, -1.64, 49.81], [-7.79, -5.35, 49.64], [-3.99, -1.51, 49.33], [-2.77, -4.8, 49.32], [-5.15, -3.99, 49.5], [-1.55, -2.25, 49.34], [-8.68, -7.54, 48.66], [-11.58, -9.16, 48.68], [-7.78, -0.87, 48.46], [-2.46, -0.59, 48.71], [-4.24, -5.74, 48.59], [-9.09, -5.76, 48.45], [-9.62, -3.89, 48.15], [-7.1, -2.69, 48.22], [-3.38, -7.31, 47.91], [-6.72, -9.12, 47.85], [-0.97, -0.06, 47.71], [-5.82, -6.35, 47.71], [-6.08, -0.35, 47.63], [-10.84, -6.23, 48.15], [-5.0, -2.51, 47.54], [-1.74, -3.69, 47.43], [-11.71, -7.77, 47.65], [-8.43, -8.86, 47.55], [-3.83, -4.61, 47.03], [-2.93, -1.82, 46.99], [-8.42, -5.62, 46.75], [-8.43, -1.03, 46.75], [-5.02, -8.26, 46.49], [-8.4, -3.27, 46.31], [-6.71, -5.75, 46.34], [-10.12, -0.77, 46.39], [-6.34, -4.09, 45.91], [-10.48, -2.43, 45.9], [-8.69, -8.37, 45.83], [-11.41, -8.11, 45.92], [-10.05, -6.43, 45.33], [-6.71, -0.15, 45.39], [-3.37, -1.35, 45.36], [-3.41, -5.16, 45.4], [-1.7, -4.71, 45.37], [-5.06, -1.84, 45.33], [-3.67, -9.58, 45.12], [-6.43, -6.95, 45.12], [-6.42, -9.66, 44.99], [-3.67, -6.87, 44.99], [-7.44, -2.18, 44.46], [-9.32, -4.35, 44.46], [-10.88, -3.26, 44.28], [-12.55, -8.26, 44.28], [-5.88, -3.26, 44.28], [-7.55, -8.26, 44.28], [-4.32, -4.35, 44.11], [-2.44, -2.18, 44.11], [-8.67, -6.87, 43.58], [-11.43, -9.66, 43.58], [-11.43, -6.95, 43.45], [-8.67, -9.58, 43.45], [-10.05, -1.87, 43.26], [-6.71, -4.65, 43.26], [-1.71, -0.15, 43.21], [-5.05, -6.38, 43.21], [-8.39, -5.16, 43.21], [-8.37, -1.37, 43.21], [-6.42, -8.18, 42.75], [-3.68, -8.35, 42.75], [-5.44, -2.44, 42.6], [-11.32, -4.08, 42.6], [-10.05, -8.26, 42.14], [-3.38, -3.26, 42.15], [-5.06, -0.77, 42.17], [-11.7, -5.76, 42.17], [-3.38, -0.97, 41.72], [-3.38, -5.56, 41.73], [-7.98, -1.84, 41.55], [-8.78, -4.68, 41.56], [-6.72, -3.88, 41.09], [-10.05, -2.64, 41.09], [-3.4, -8.87, 41.09], [-6.7, -7.66, 41.09], [-5.78, -6.16, 41.02], [-0.98, -0.36, 41.02], [-10.77, -6.46, 40.86], [-6.0, -0.06, 40.86], [-11.72, -9.17, 40.7], [-8.38, -7.36, 40.7], [-2.1, -2.64, 40.17], [-4.66, -3.88, 40.17], [-4.21, -5.76, 40.02], [-9.22, -5.76, 40.02], [-7.55, -0.76, 40.02], [-2.55, -0.76, 40.02], [-6.32, -8.89, 39.87], [-3.77, -7.64, 39.87], [-6.71, -2.36, 39.35], [-10.06, -4.17, 39.35], [-7.66, -5.06, 39.18], [-9.1, -1.46, 39.18], [-2.65, -5.36, 39.02], [-4.11, -1.16, 39.02], [-11.71, -7.64, 38.96], [-8.39, -8.88, 38.96], [-5.03, -2.66, 38.96], [-1.73, -3.87, 38.96], [-10.45, -9.69, 38.49], [-9.65, -6.84, 38.49], [-1.71, -0.56, 38.32], [-5.05, -5.97, 38.32], [-8.38, -3.26, 37.9], [-5.05, -8.26, 37.9], [-10.04, -0.75, 37.87], [-6.73, -5.77, 37.87], [-12.99, -9.08, 37.45], [-7.11, -7.45, 37.45], [-2.01, -3.34, 37.3], [-4.75, -3.18, 37.29], [-3.38, -1.37, 36.84], [-3.38, -5.15, 36.83], [-10.04, -6.37, 36.84], [-6.72, -0.16, 36.84], [-8.38, -9.66, 36.78], [-11.72, -6.87, 36.78], [-7.0, -4.57, 36.6], [-9.76, -1.95, 36.6], [-9.76, -4.66, 36.47], [-7.01, -1.87, 36.47], [-4.11, -7.18, 35.94], [-5.99, -9.35, 35.94], [-7.55, -8.26, 35.76], [-5.88, -3.26, 35.76], [-12.55, -8.26, 35.76], [-10.88, -3.26, 35.76], [-10.99, -9.35, 35.59], [-9.11, -7.18, 35.59], [-2.0, -1.84, 35.04], [-4.76, -4.68, 35.04], [-4.77, -1.96, 34.93], [-2.02, -4.56, 34.96], [-6.69, -6.87, 34.69], [-3.37, -9.65, 34.66], [-8.34, -5.15, 34.75], [-8.41, -1.38, 34.68], [-1.72, -0.13, 34.69], [-5.01, -6.39, 34.63], [-9.78, -3.19, 34.25], [-7.03, -3.33, 34.24], [-12.14, -7.47, 34.1], [-8.0, -9.07, 34.12], [-3.35, -3.25, 33.6], [-10.05, -8.26, 33.71], [-11.78, -5.8, 33.74], [-5.07, -0.72, 33.72], [-10.08, -6.02, 33.32], [-6.74, -0.48, 33.21], [-4.59, -6.83, 32.93], [-5.45, -9.6, 33.05], [-3.42, -8.84, 32.47], [-6.64, -7.56, 32.41], [-6.68, -3.87, 32.61], [-10.14, -2.7, 32.59], [-9.12, -1.25, 32.46], [-7.61, -5.38, 32.52], [-4.11, -1.36, 32.41], [-2.66, -5.12, 32.41], [-5.02, -4.1, 32.23], [-1.78, -2.39, 32.11], [-8.74, -7.62, 31.68], [-11.37, -8.73, 31.63], [-7.56, -0.56, 31.52], [-2.64, -0.55, 31.58], [-4.32, -5.63, 31.33], [-9.22, -5.86, 31.75], [-9.6, -4.09, 31.59], [-6.98, -2.56, 31.45], [-3.09, -6.82, 30.4], [-6.78, -9.09, 30.82], [-1.01, -0.13, 30.64], [-5.82, -6.3, 30.54], [-6.01, -0.2, 30.46], [-10.36, -6.38, 30.3], [-4.93, -2.37, 30.57], [-1.69, -4.61, 30.48], [-11.6, -7.75, 30.16], [-8.41, -8.73, 30.3], [-3.75, -4.19, 30.03], [-3.11, -1.42, 29.95], [-8.39, -0.72, 29.9], [-8.47, -2.86, 29.96], [-1.42, -1.5, 29.65], [-10.56, -2.95, 29.69]], "relaxed_positions_A": [[-8.34, -5.0, 6.81], [-6.67, -3.33, 6.81], [-10.0, -6.67, 9.11], [-8.34, -5.0, 9.09], [-8.34, -5.0, 11.45], [-6.67, -6.67, 11.45], [-10.0, -6.67, 13.81], [-8.34, -5.0, 13.81], [-8.34, -5.0, 16.16], [-10.0, -6.67, 16.16], [-10.0, -6.67, 18.52], [-8.34, -5.0, 18.52], [-8.34, -5.0, 20.88], [-10.0, -6.67, 20.88], [-10.0, -6.67, 23.24], [-8.34, -5.0, 23.24], [-8.31, -5.08, 25.52], [-9.97, -6.68, 25.7], [-9.91, -6.58, 28.06], [-8.35, -4.89, 28.14], [-8.34, -1.67, 6.81], [-10.0, -10.0, 6.81], [-10.0, -3.34, 9.11], [-8.34, -1.66, 9.09], [-8.34, -1.67, 11.45], [-6.67, -3.33, 11.45], [-10.0, -3.33, 13.81], [-8.34, -1.67, 13.81], [-8.34, -1.67, 16.16], [-10.0, -3.33, 16.16], [-10.0, -3.33, 18.52], [-8.34, -1.67, 18.52], [-8.34, -1.67, 20.88], [-10.0, -3.33, 20.88], [-10.0, -3.33, 23.24], [-8.34, -1.67, 23.24], [-8.33, -1.61, 25.55], [-10.06, -3.34, 25.47], [-10.06, -3.35, 27.62], [-8.3, -1.92, 27.7], [-5.0, -5.0, 6.81], [-3.33, -3.33, 6.81], [-6.67, -6.67, 9.11], [-5.0, -5.0, 9.09], [-5.0, -5.0, 11.45], [-3.33, -6.67, 11.45], [-6.67, -6.67, 13.81], [-5.0, -5.0, 13.81], [-5.0, -5.0, 16.16], [-6.67, -6.67, 16.16], [-6.67, -6.67, 18.52], [-5.0, -5.0, 18.52], [-5.0, -5.0, 20.88], [-6.67, -6.67, 20.88], [-6.67, -6.67, 23.24], [-5.0, -5.0, 23.24], [-5.0, -5.08, 25.54], [-6.72, -6.69, 25.5], [-6.49, -6.59, 28.55], [-5.05, -5.05, 27.74], [-5.0, -1.67, 6.81], [-6.67, -10.0, 6.81], [-6.67, -3.34, 9.11], [-5.0, -1.66, 9.09], [-5.0, -1.67, 11.45], [-3.33, -3.33, 11.45], [-6.67, -3.33, 13.81], [-5.0, -1.67, 13.81], [-5.0, -1.67, 16.16], [-6.67, -3.33, 16.16], [-6.67, -3.33, 18.52], [-5.0, -1.67, 18.52], [-5.0, -1.67, 20.88], [-6.67, -3.33, 20.88], [-6.67, -3.33, 23.24], [-5.0, -1.67, 23.24], [-5.0, -1.62, 25.63], [-6.66, -3.38, 25.49], [-6.65, -3.45, 27.61], [-5.13, -1.82, 27.99], [-8.34, -8.34, 6.81], [-6.67, -6.67, 6.81], [-6.67, -0.0, 9.11], [-8.34, -8.33, 9.09], [-8.34, -8.34, 11.45], [-3.33, 0.0, 11.45], [-6.67, 0.0, 13.81], [-8.34, -8.34, 13.81], [-8.34, -8.34, 16.16], [-6.67, 0.0, 16.16], [-6.67, 0.0, 18.52], [-8.34, -8.34, 18.52], [-8.34, -8.34, 20.88], [-6.67, 0.0, 20.88], [-6.67, 0.0, 23.24], [-8.34, -8.34, 23.24], [-8.32, -8.33, 25.64], [-10.0, -9.98, 25.63], [-6.8, -0.25, 28.33], [-8.33, -8.31, 28.45], [-11.67, -5.0, 6.81], [-10.0, -3.33, 6.81], [-3.33, -6.67, 9.11], [-1.67, -5.0, 9.09], [-1.67, -5.0, 11.45], [-10.0, -6.67, 11.45], [-3.33, -6.67, 13.81], [-1.67, -5.0, 13.81], [-1.67, -5.0, 16.16], [-3.33, -6.67, 16.16], [-3.33, -6.67, 18.52], [-1.67, -5.0, 18.52], [-1.67, -5.0, 20.88], [-3.33, -6.67, 20.88], [-3.33, -6.67, 23.24], [-1.67, -5.0, 23.24], [-1.71, -5.03, 25.59], [-3.31, -6.69, 25.6], [-3.41, -6.61, 28.1], [-1.69, -4.98, 27.91], [-1.67, -1.67, 6.81], [-13.34, -10.0, 6.81], [-3.33, -3.34, 9.11], [-1.67, -1.66, 9.09], [-1.67, -1.67, 11.45], [-10.0, -3.33, 11.45], [-3.33, -3.33, 13.81], [-1.67, -1.67, 13.81], [-1.67, -1.67, 16.16], [-3.33, -3.33, 16.16], [-3.33, -3.33, 18.52], [-1.67, -1.67, 18.52], [-1.67, -1.67, 20.88], [-3.33, -3.33, 20.88], [-3.33, -3.33, 23.24], [-1.67, -1.67, 23.24], [-1.7, -1.61, 25.59], [-3.33, -3.32, 25.61], [-3.46, -3.43, 27.94], [-1.53, -1.44, 27.8], [-5.0, -8.34, 6.81], [-3.33, -6.67, 6.81], [-3.33, -0.0, 9.11], [-5.0, -8.33, 9.09], [-5.0, -8.34, 11.45], [0.0, 0.0, 11.45], [-3.33, 0.0, 13.81], [-5.0, -8.34, 13.81], [-5.0, -8.34, 16.16], [-3.33, 0.0, 16.16], [-3.33, 0.0, 18.52], [-5.0, -8.34, 18.52], [-5.0, -8.34, 20.88], [-3.33, 0.0, 20.88], [-3.33, 0.0, 23.24], [-5.0, -8.34, 23.24], [-5.02, -8.29, 25.67], [-6.71, -9.99, 25.69], [-6.61, -9.93, 28.12], [-4.98, -8.3, 27.91], [-11.67, -8.34, 6.81], [-10.0, -6.67, 6.81], [-10.0, -0.0, 9.11], [-11.67, -8.33, 9.09], [-11.67, -8.34, 11.45], [-10.0, -10.0, 11.45], [0.0, 0.0, 13.81], [-11.67, -8.34, 13.81], [-11.67, -8.34, 16.16], [0.0, 0.0, 16.16], [0.0, 0.0, 18.52], [-11.67, -8.34, 18.52], [-11.67, -8.34, 20.88], [0.0, 0.0, 20.88], [0.0, 0.0, 23.24], [-11.67, -8.34, 23.24], [-11.64, -8.32, 25.61], [-13.28, -9.94, 25.64], [-13.26, -9.88, 27.99], [-11.62, -8.24, 28.31], [-11.98, -7.2, 50.81], [-3.3, -3.09, 50.45], [-11.47, -5.78, 50.04], [-10.4, -4.49, 50.59], [-4.74, -6.74, 50.04], [-5.47, -9.46, 50.13], [-3.4, -8.55, 49.96], [-6.62, -7.59, 49.61], [-6.87, -3.98, 49.39], [-9.93, -2.96, 49.69], [-8.78, -1.66, 49.83], [-7.8, -5.37, 49.66], [-4.0, -1.53, 49.35], [-2.78, -4.82, 49.33], [-5.15, -4.01, 49.51], [-1.56, -2.27, 49.35], [-8.69, -7.56, 48.68], [-11.59, -9.17, 48.7], [-7.79, -0.88, 48.47], [-2.47, -0.6, 48.72], [-4.25, -5.75, 48.6], [-9.1, -5.78, 48.46], [-9.62, -3.9, 48.17], [-7.11, -2.71, 48.24], [-3.39, -7.32, 47.93], [-6.72, -9.14, 47.87], [-0.98, -0.08, 47.73], [-5.83, -6.37, 47.72], [-6.08, -0.37, 47.65], [-10.85, -6.25, 48.16], [-5.01, -2.53, 47.56], [-1.75, -3.71, 47.44], [-11.72, -7.78, 47.67], [-8.43, -8.88, 47.57], [-3.84, -4.63, 47.05], [-2.94, -1.84, 47.0], [-8.43, -5.63, 46.76], [-8.43, -1.05, 46.77], [-5.03, -8.28, 46.5], [-8.41, -3.29, 46.33], [-6.72, -5.76, 46.36], [-10.12, -0.79, 46.4], [-6.35, -4.11, 45.93], [-10.49, -2.45, 45.92], [-8.7, -8.39, 45.85], [-11.42, -8.13, 45.93], [-10.06, -6.44, 45.34], [-6.72, -0.17, 45.4], [-3.37, -1.37, 45.37], [-3.42, -5.17, 45.42], [-1.7, -4.73, 45.39], [-5.07, -1.86, 45.35], [-3.68, -9.59, 45.13], [-6.43, -6.97, 45.13], [-6.43, -9.67, 45.0], [-3.68, -6.89, 45.0], [-7.45, -2.19, 44.47], [-9.33, -4.36, 44.47], [-10.89, -3.28, 44.3], [-12.56, -8.28, 44.3], [-5.89, -3.28, 44.3], [-7.56, -8.28, 44.3], [-4.33, -4.36, 44.12], [-2.45, -2.19, 44.13], [-8.68, -6.89, 43.59], [-11.43, -9.67, 43.59], [-11.44, -6.97, 43.46], [-8.68, -9.59, 43.46], [-10.06, -1.88, 43.28], [-6.72, -4.67, 43.28], [-1.72, -0.17, 43.23], [-5.06, -6.39, 43.23], [-8.4, -5.17, 43.22], [-8.38, -1.38, 43.22], [-6.43, -8.2, 42.77], [-3.69, -8.36, 42.77], [-5.45, -2.46, 42.61], [-11.33, -4.1, 42.62], [-10.06, -8.28, 42.16], [-3.39, -3.28, 42.16], [-5.07, -0.78, 42.19], [-11.71, -5.77, 42.19], [-3.39, -0.98, 41.74], [-3.39, -5.57, 41.74], [-7.99, -1.85, 41.57], [-8.79, -4.7, 41.57], [-6.73, -3.9, 41.1], [-10.06, -2.66, 41.1], [-3.41, -8.89, 41.11], [-6.71, -7.67, 41.11], [-5.79, -6.18, 41.04], [-0.99, -0.38, 41.04], [-10.78, -6.48, 40.88], [-6.0, -0.08, 40.88], [-11.73, -9.18, 40.71], [-8.38, -7.37, 40.71], [-2.11, -2.66, 40.19], [-4.67, -3.9, 40.19], [-4.22, -5.78, 40.04], [-9.23, -5.78, 40.04], [-7.56, -0.78, 40.04], [-2.56, -0.78, 40.04], [-6.33, -8.9, 39.89], [-3.78, -7.66, 39.89], [-6.72, -2.37, 39.36], [-10.07, -4.18, 39.36], [-7.67, -5.08, 39.2], [-9.11, -1.48, 39.2], [-2.66, -5.38, 39.04], [-4.12, -1.18, 39.04], [-11.72, -7.66, 38.97], [-8.4, -8.9, 38.97], [-5.04, -2.67, 38.97], [-1.74, -3.89, 38.97], [-10.46, -9.7, 38.51], [-9.66, -6.86, 38.51], [-1.72, -0.57, 38.34], [-5.06, -5.98, 38.34], [-8.39, -3.28, 37.92], [-5.06, -8.28, 37.91], [-10.04, -0.77, 37.89], [-6.74, -5.79, 37.89], [-13.0, -9.1, 37.46], [-7.12, -7.46, 37.46], [-2.02, -3.36, 37.31], [-4.76, -3.2, 37.31], [-3.39, -1.39, 36.85], [-3.39, -5.17, 36.85], [-10.05, -6.38, 36.85], [-6.73, -0.17, 36.85], [-8.39, -9.67, 36.8], [-11.73, -6.89, 36.8], [-7.01, -4.59, 36.61], [-9.77, -1.96, 36.61], [-9.77, -4.67, 36.48], [-7.01, -1.88, 36.48], [-4.12, -7.2, 35.95], [-5.99, -9.36, 35.95], [-7.56, -8.28, 35.78], [-5.89, -3.28, 35.78], [-12.56, -8.28, 35.78], [-10.89, -3.28, 35.78], [-11.0, -9.36, 35.6], [-9.12, -7.2, 35.61], [-2.01, -1.86, 35.07], [-4.77, -4.69, 35.06], [-4.78, -1.98, 34.95], [-2.03, -4.58, 34.98], [-6.7, -6.89, 34.71], [-3.37, -9.67, 34.68], [-8.35, -5.17, 34.74], [-8.42, -1.39, 34.68], [-1.72, -0.14, 34.7], [-5.02, -6.4, 34.65], [-9.79, -3.21, 34.26], [-7.03, -3.35, 34.26], [-12.14, -7.48, 34.12], [-8.03, -9.1, 34.15], [-3.36, -3.26, 33.6], [-10.06, -8.28, 33.7], [-11.78, -5.81, 33.75], [-5.08, -0.74, 33.73], [-10.09, -6.04, 33.33], [-6.76, -0.51, 33.21], [-4.58, -6.83, 32.94], [-5.47, -9.61, 33.08], [-3.44, -8.85, 32.46], [-6.63, -7.56, 32.4], [-6.69, -3.88, 32.62], [-10.15, -2.72, 32.6], [-9.12, -1.27, 32.48], [-7.62, -5.38, 32.52], [-4.12, -1.37, 32.42], [-2.65, -5.12, 32.41], [-5.02, -4.11, 32.24], [-1.8, -2.37, 32.15], [-8.74, -7.63, 31.7], [-11.38, -8.77, 31.63], [-7.58, -0.6, 31.51], [-2.64, -0.57, 31.61], [-4.31, -5.62, 31.34], [-9.23, -5.88, 31.76], [-9.63, -4.12, 31.6], [-6.99, -2.58, 31.45], [-3.08, -6.83, 30.41], [-6.79, -9.11, 30.84], [-1.01, -0.12, 30.68], [-5.82, -6.31, 30.56], [-6.02, -0.21, 30.46], [-10.36, -6.41, 30.3], [-4.92, -2.36, 30.58], [-1.68, -4.63, 30.46], [-11.6, -7.77, 30.16], [-8.4, -8.74, 30.31], [-3.75, -4.2, 30.04], [-3.1, -1.43, 29.95], [-8.39, -0.78, 29.89], [-8.48, -2.95, 29.96], [-1.4, -1.48, 29.66], [-10.57, -2.94, 29.7]], "largest_force_eV_per_A": 0.073}, "notes_on_the_results": {"warnings": ["Y₃Al₅O₁₂'s bare levels, and so the dipole, are those of its partly filled plane, and may be far from a real surface's. So may the line-up, where the crystals hardly bond.", "The joined cell has rearranged, moving an atom of Al in Y₃Al₅O₁₂ by 1.5 Å, and another search could end elsewhere.", "The crystals have begun to react or mix, and the values include that. These atoms have lost at least half of their shortest bonds to their own crystal, and are bonded to the other: 1 O of Y₃Al₅O₁₂ (from Al to Lu).", "Alone, the slab of Y₃Al₅O₁₂ has rearranged, moving an atom of O by 2.6 Å. Its bare levels are that slab's, and the work is measured against it.", "The joined cell is the search's own, and wasn't started again from the lower bare film, so it may not be the lowest. A lower one would have a higher work, and could have another line-up and dipole.", "The comparison with measurements had each search's own bare slabs and joined cell, so it doesn't test a work that is found this way."]}, "run_times": ["structure search with the learned potential PET-MAD and D3 (380 atoms): 1,113 s on 16 vCPUs (AMD EPYC).", "r²SCAN+rVV10 potentials and edges of a bulk crystal in our DFT code (2 atoms): 7 s on 16 vCPUs (AMD EPYC).", "HSE06 band edges of a bulk crystal in our DFT code (2 atoms): 9 s on 16 vCPUs (AMD EPYC).", "r²SCAN+rVV10 potentials and edges of a bulk crystal in our DFT code (80 atoms): 13 s on 16 vCPUs (AMD EPYC).", "HSE06 band edges of a bulk crystal in our DFT code (80 atoms): 28 s on 60 vCPUs (AMD EPYC).", "r²SCAN+rVV10 relaxation of a slab in our DFT code, 3 runs (180 to 380 atoms): 642 to 9,097 s each on 16 vCPUs (AMD EPYC).", "r²SCAN+rVV10 single point of a slab in our DFT code, 2 runs (180 to 380 atoms): 208 to 8,992 s each on 16 vCPUs (AMD EPYC, Intel Xeon).", "r²SCAN+rVV10 relaxation of a slab in our DFT code (200 atoms): 107 s on 16 vCPUs (AMD EPYC).", "r²SCAN+rVV10 single point of a slab in our DFT code (200 atoms): 56 s on 16 vCPUs (AMD EPYC).", "r²SCAN+rVV10 relaxation of the film that starts from the table's slab in our DFT code (200 atoms): 636 s on 16 vCPUs (Intel Xeon).", "r²SCAN+rVV10 single point of the film that starts from the table's slab in our DFT code (200 atoms): 97 s on 16 vCPUs (Intel Xeon).", "HSE06 band edges of LuN, at listed points and over the zone, in our DFT code (2 atoms): 8 s on 16 vCPUs (AMD EPYC).", "HSE06 band edges of Y₃Al₅O₁₂, at listed points and over the zone, in our DFT code (80 atoms): 61 s on 16 vCPUs (AMD EPYC)."]}